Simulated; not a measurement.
{"series": "On the (111) face of a fluorite difluoride, a metal atom takes 2 PMe₃", "what_changes": "the compound", "about": "These values are gathered from the members' own records, and the series may have further members that aren't given here. A pair of members is compared in the methods that have both. The methods disagree on it if two put it in opposite orders, each by more than any stated margin, and it's otherwise too close to tell if one is within that margin. Signs are counted likewise. A percentage is null where the mean size is within the margin. Agreement between methods doesn't show that they're right.", "quantities": [{"quantity": "the energy of the whole removal from this site, in eV", "methods_and_checks": ["A model of a step in thermal atomic layer etching. Materials and reagents are varied systematically, so this pair needn't be a known or workable etch. Each value is the energy of its equation's right side less the left, so a large positive one is a very unfavourable step. What isn't in square brackets is a gas. Each gas is the one written molecule, though some would condense or form dimers, as those of Al and Ga do strongly. Plane-wave PAW DFT, with no zero-point terms. Learned potentials proposed the structures, r²SCAN+rVV10 converged them, and any other method is a single point on those. RPBE has no dispersion term, so can put a state that dispersion binds, as it does a large adsorbed molecule, far too high. This sort of step hasn't been checked against measurements on surfaces. With two or more ligands on the atom, one search alone can miss a far lower form. "], "members": [{"member": "BaF₂", "note": "[surface] + 2 PMe₃ → [vacancy] + BaF₂(PMe₃)₂.", "r²SCAN+rVV10": 4.78, "HSE06-D3(BJ)": 4.64, "rev-vdW-DF2": 4.43, "RPBE": 3.76, "ωB97M-V": 5.0}, {"member": "CaF₂", "note": "[surface] + 2 PMe₃ → [vacancy] + CaF₂(PMe₃)₂.", "r²SCAN+rVV10": 4.88, "HSE06-D3(BJ)": 4.76, "rev-vdW-DF2": 4.43, "RPBE": 3.64, "ωB97M-V": 5.07}, {"member": "PbF₂", "note": "[surface] + 2 PMe₃ → [vacancy] + PbF₂(PMe₃)₂. The whole face can rebuild to a lower form. Its own record lists a doubt.", "r²SCAN+rVV10": 1.19, "HSE06-D3(BJ)": 1.63, "rev-vdW-DF2": 1.91, "RPBE": 2.16, "ωB97M-V": 1.44}, {"member": "SrF₂", "note": "[surface] + 2 PMe₃ → [vacancy] + SrF₂(PMe₃)₂.", "r²SCAN+rVV10": 5.27, "HSE06-D3(BJ)": 5.12, "rev-vdW-DF2": 4.86, "RPBE": 4.08, "ωB97M-V": 5.42}], "agreement": {"margin": 0.03, "all methods but RPBE": {"on_each_member's_sign": {"agree": 4, "disagree": 0}, "on_each_pair's_order": {"agree": 5, "disagree": 0, "too_close_to_tell": 1}}, "all methods": {"on_each_member's_sign": {"agree": 4, "disagree": 0}, "on_each_pair's_order": {"agree": 5, "disagree": 1}}, "HSE06-D3(BJ) against r²SCAN+rVV10": {"on_each_member's_sign": {"agree": 4, "disagree": 0}, "on_each_pair's_order": {"agree": 6, "disagree": 0}, "mean_difference": 0.0075, "mean_absolute_difference_as_percent_of_the_mean_size": 5.3, "mean_absolute_difference_in_changes_between_members_as_percent_of_their_mean_size": 14.5}, "rev-vdW-DF2 against r²SCAN+rVV10": {"on_each_member's_sign": {"agree": 4, "disagree": 0}, "on_each_pair's_order": {"agree": 5, "disagree": 0, "too_close_to_tell": 1}, "mean_difference": -0.122, "mean_absolute_difference_as_percent_of_the_mean_size": 12.0, "mean_absolute_difference_in_changes_between_members_as_percent_of_their_mean_size": 28.9}, "ωB97M-V against r²SCAN+rVV10": {"on_each_member's_sign": {"agree": 4, "disagree": 0}, "on_each_pair's_order": {"agree": 6, "disagree": 0}, "mean_difference": 0.203, "mean_absolute_difference_as_percent_of_the_mean_size": 5.0, "mean_absolute_difference_in_changes_between_members_as_percent_of_their_mean_size": 2.7}, "RPBE against r²SCAN+rVV10": {"on_each_member's_sign": {"agree": 4, "disagree": 0}, "on_each_pair's_order": {"agree": 5, "disagree": 1}, "mean_difference": -0.62, "mean_absolute_difference_as_percent_of_the_mean_size": 27.4, "mean_absolute_difference_in_changes_between_members_as_percent_of_their_mean_size": 55.1}}}, {"quantity": "the energy of the whole removal from the bulk crystal, in eV", "methods_and_checks": ["A model of a step in thermal atomic layer etching. Materials and reagents are varied systematically, so this pair needn't be a known or workable etch. Each value is the energy of its equation's right side less the left, so a large positive one is a very unfavourable step. What isn't in square brackets is a gas. Each gas is the one written molecule, though some would condense or form dimers, as those of Al and Ga do strongly. Plane-wave PAW DFT, with no zero-point terms. Learned potentials proposed the structures, r²SCAN+rVV10 converged them, and any other method is a single point on those. RPBE has no dispersion term, so can put a state that dispersion binds, as it does a large adsorbed molecule, far too high. This sort of step hasn't been checked against measurements on surfaces. With two or more ligands on the atom, one search alone can miss a far lower form. "], "members": [{"member": "BaF₂", "note": "[Ba's share of the crystal] + 2 PMe₃ → BaF₂(PMe₃)₂.", "r²SCAN+rVV10": 2.83, "HSE06-D3(BJ)": 2.79, "rev-vdW-DF2": 2.62, "RPBE": 2.25, "ωB97M-V": 2.96}, {"member": "CaF₂", "note": "[Ca's share of the crystal] + 2 PMe₃ → CaF₂(PMe₃)₂.", "r²SCAN+rVV10": 2.95, "HSE06-D3(BJ)": 2.88, "rev-vdW-DF2": 2.63, "RPBE": 2.08, "ωB97M-V": 3.01}, {"member": "PbF₂", "note": "[Pb's share of the crystal] + 2 PMe₃ → PbF₂(PMe₃)₂. Its own record lists a doubt.", "r²SCAN+rVV10": 0.92, "HSE06-D3(BJ)": 0.89, "rev-vdW-DF2": 0.88, "RPBE": 0.63, "ωB97M-V": 1.07}, {"member": "SrF₂", "note": "[Sr's share of the crystal] + 2 PMe₃ → SrF₂(PMe₃)₂.", "r²SCAN+rVV10": 3.12, "HSE06-D3(BJ)": 3.05, "rev-vdW-DF2": 2.84, "RPBE": 2.32, "ωB97M-V": 3.18}], "agreement": {"margin": 0.03, "all methods but RPBE": {"on_each_member's_sign": {"agree": 4, "disagree": 0}, "on_each_pair's_order": {"agree": 5, "disagree": 0, "too_close_to_tell": 1}}, "all methods": {"on_each_member's_sign": {"agree": 4, "disagree": 0}, "on_each_pair's_order": {"agree": 5, "disagree": 1}}, "HSE06-D3(BJ) against r²SCAN+rVV10": {"on_each_member's_sign": {"agree": 4, "disagree": 0}, "on_each_pair's_order": {"agree": 6, "disagree": 0}, "mean_difference": -0.0525, "mean_absolute_difference_as_percent_of_the_mean_size": 2.1, "mean_absolute_difference_in_changes_between_members_as_percent_of_their_mean_size": 2.2}, "rev-vdW-DF2 against r²SCAN+rVV10": {"on_each_member's_sign": {"agree": 4, "disagree": 0}, "on_each_pair's_order": {"agree": 5, "disagree": 0, "too_close_to_tell": 1}, "mean_difference": -0.213, "mean_absolute_difference_as_percent_of_the_mean_size": 8.7, "mean_absolute_difference_in_changes_between_members_as_percent_of_their_mean_size": 13.5}, "ωB97M-V against r²SCAN+rVV10": {"on_each_member's_sign": {"agree": 4, "disagree": 0}, "on_each_pair's_order": {"agree": 6, "disagree": 0}, "mean_difference": 0.1, "mean_absolute_difference_as_percent_of_the_mean_size": 4.1, "mean_absolute_difference_in_changes_between_members_as_percent_of_their_mean_size": 5.1}, "RPBE against r²SCAN+rVV10": {"on_each_member's_sign": {"agree": 4, "disagree": 0}, "on_each_pair's_order": {"agree": 5, "disagree": 1}, "mean_difference": -0.635, "mean_absolute_difference_as_percent_of_the_mean_size": 25.9, "mean_absolute_difference_in_changes_between_members_as_percent_of_their_mean_size": 29.2}}}]}